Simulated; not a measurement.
{"series": "On LaCl₃(10-10), one La atom takes one PMe₃ after another", "what_changes": "their number", "about": "These values are gathered from the members' own records, and the series may have further members that aren't given here. A pair of members is compared in the methods that have both. The methods disagree on it if two put it in opposite orders, each by more than any stated margin, and it's otherwise too close to tell if one is within that margin. Signs are counted likewise. A percentage is null where the mean size is within the margin. Agreement between methods doesn't show that they're right.", "quantities": [{"quantity": "the energy to take up the last ligand, in eV", "methods_and_checks": ["A model of a step in thermal atomic layer etching. Materials and reagents are varied systematically, so this pair needn't be a known or workable etch. Each value is the energy of its equation's right side less the left, so a large positive one is a very unfavourable step. What isn't in square brackets is a gas. Each gas is the one written molecule, though some would condense or form dimers, as those of Al and Ga do strongly. Plane-wave PAW DFT, with no zero-point terms. Learned potentials proposed the structures, r²SCAN+rVV10 converged them, and any other method is a single point on those. RPBE has no dispersion term, so can put a state that dispersion binds, as it does a large adsorbed molecule, far too high. This sort of step hasn't been checked against measurements on surfaces. With two or more ligands on the atom, one search alone can miss a far lower form. "], "members": [{"member": "1", "note": "[surface] + PMe₃ → [La with 1 PMe₃]. PMe₃ is trimethylphosphine.", "r²SCAN+rVV10": -1.3, "HSE06-D3(BJ)": -1.44, "rev-vdW-DF2": -1.19, "RPBE": -0.4, "ωB97M-V": -1.35}, {"member": "2", "note": "[La with 1 PMe₃] + PMe₃ → [La with 2 PMe₃]. PMe₃ is trimethylphosphine. By a learned potential, the surface with 2 PMe₃ on its La atom is metastable by about 0.7 eV.", "r²SCAN+rVV10": -0.51, "HSE06-D3(BJ)": -0.62, "rev-vdW-DF2": -0.43, "RPBE": 0.48, "ωB97M-V": -0.58}], "agreement": {"margin": 0.03, "all methods but RPBE": {"on_each_member's_sign": {"agree": 2, "disagree": 0}, "on_each_pair's_order": {"agree": 1, "disagree": 0}}, "all methods": {"on_each_member's_sign": {"agree": 1, "disagree": 1}, "on_each_pair's_order": {"agree": 1, "disagree": 0}}, "HSE06-D3(BJ) against r²SCAN+rVV10": {"on_each_member's_sign": {"agree": 2, "disagree": 0}, "on_each_pair's_order": {"agree": 1, "disagree": 0}, "mean_difference": -0.125, "mean_absolute_difference_as_percent_of_the_mean_size": 13.8, "mean_absolute_difference_in_changes_between_members_as_percent_of_their_mean_size": 3.8}, "rev-vdW-DF2 against r²SCAN+rVV10": {"on_each_member's_sign": {"agree": 2, "disagree": 0}, "on_each_pair's_order": {"agree": 1, "disagree": 0}, "mean_difference": 0.095, "mean_absolute_difference_as_percent_of_the_mean_size": 10.5, "mean_absolute_difference_in_changes_between_members_as_percent_of_their_mean_size": 3.8}, "ωB97M-V against r²SCAN+rVV10": {"on_each_member's_sign": {"agree": 2, "disagree": 0}, "on_each_pair's_order": {"agree": 1, "disagree": 0}, "mean_difference": -0.06, "mean_absolute_difference_as_percent_of_the_mean_size": 6.6, "mean_absolute_difference_in_changes_between_members_as_percent_of_their_mean_size": 2.5}, "RPBE against r²SCAN+rVV10": {"on_each_member's_sign": {"agree": 1, "disagree": 1}, "on_each_pair's_order": {"agree": 1, "disagree": 0}, "mean_difference": 0.945, "mean_absolute_difference_as_percent_of_the_mean_size": 104.4, "mean_absolute_difference_in_changes_between_members_as_percent_of_their_mean_size": 11.4}}}, {"quantity": "the energy for the atom to leave with its ligands, in eV", "methods_and_checks": ["A model of a step in thermal atomic layer etching. Materials and reagents are varied systematically, so this pair needn't be a known or workable etch. Each value is the energy of its equation's right side less the left, so a large positive one is a very unfavourable step. What isn't in square brackets is a gas. Each gas is the one written molecule, though some would condense or form dimers, as those of Al and Ga do strongly. Plane-wave PAW DFT, with no zero-point terms. Learned potentials proposed the structures, r²SCAN+rVV10 converged them, and any other method is a single point on those. RPBE has no dispersion term, so can put a state that dispersion binds, as it does a large adsorbed molecule, far too high. This sort of step hasn't been checked against measurements on surfaces. With two or more ligands on the atom, one search alone can miss a far lower form. "], "members": [{"member": "1", "note": "[La with 1 PMe₃] → [vacancy] + LaCl₃(PMe₃).", "r²SCAN+rVV10": 4.95, "HSE06-D3(BJ)": 5.2, "rev-vdW-DF2": 4.51, "RPBE": 1.78, "ωB97M-V": 5.54}, {"member": "2", "note": "[La with 2 PMe₃] → [vacancy] + LaCl₃(PMe₃)₂. By a learned potential, the surface with 2 PMe₃ on its La atom is metastable by about 0.7 eV.", "r²SCAN+rVV10": 4.5, "HSE06-D3(BJ)": 4.79, "rev-vdW-DF2": 4.06, "RPBE": 0.74, "ωB97M-V": 5.13}], "agreement": {"margin": 0.03, "all methods but RPBE": {"on_each_member's_sign": {"agree": 2, "disagree": 0}, "on_each_pair's_order": {"agree": 1, "disagree": 0}}, "all methods": {"on_each_member's_sign": {"agree": 2, "disagree": 0}, "on_each_pair's_order": {"agree": 1, "disagree": 0}}, "HSE06-D3(BJ) against r²SCAN+rVV10": {"on_each_member's_sign": {"agree": 2, "disagree": 0}, "on_each_pair's_order": {"agree": 1, "disagree": 0}, "mean_difference": 0.27, "mean_absolute_difference_as_percent_of_the_mean_size": 5.7, "mean_absolute_difference_in_changes_between_members_as_percent_of_their_mean_size": 8.9}, "rev-vdW-DF2 against r²SCAN+rVV10": {"on_each_member's_sign": {"agree": 2, "disagree": 0}, "on_each_pair's_order": {"agree": 1, "disagree": 0}, "mean_difference": -0.44, "mean_absolute_difference_as_percent_of_the_mean_size": 9.3, "mean_absolute_difference_in_changes_between_members_as_percent_of_their_mean_size": 0.0}, "ωB97M-V against r²SCAN+rVV10": {"on_each_member's_sign": {"agree": 2, "disagree": 0}, "on_each_pair's_order": {"agree": 1, "disagree": 0}, "mean_difference": 0.61, "mean_absolute_difference_as_percent_of_the_mean_size": 12.9, "mean_absolute_difference_in_changes_between_members_as_percent_of_their_mean_size": 8.9}, "RPBE against r²SCAN+rVV10": {"on_each_member's_sign": {"agree": 2, "disagree": 0}, "on_each_pair's_order": {"agree": 1, "disagree": 0}, "mean_difference": -3.46, "mean_absolute_difference_as_percent_of_the_mean_size": 73.3, "mean_absolute_difference_in_changes_between_members_as_percent_of_their_mean_size": 131.1}}}, {"quantity": "the energy of the whole removal from this site, in eV", "methods_and_checks": ["A model of a step in thermal atomic layer etching. Materials and reagents are varied systematically, so this pair needn't be a known or workable etch. Each value is the energy of its equation's right side less the left, so a large positive one is a very unfavourable step. What isn't in square brackets is a gas. Each gas is the one written molecule, though some would condense or form dimers, as those of Al and Ga do strongly. Plane-wave PAW DFT, with no zero-point terms. Learned potentials proposed the structures, r²SCAN+rVV10 converged them, and any other method is a single point on those. RPBE has no dispersion term, so can put a state that dispersion binds, as it does a large adsorbed molecule, far too high. This sort of step hasn't been checked against measurements on surfaces. With two or more ligands on the atom, one search alone can miss a far lower form. "], "members": [{"member": "1", "note": "[surface] + PMe₃ → [vacancy] + LaCl₃(PMe₃).", "r²SCAN+rVV10": 3.65, "HSE06-D3(BJ)": 3.76, "rev-vdW-DF2": 3.31, "RPBE": 1.38, "ωB97M-V": 4.19}, {"member": "2", "note": "[surface] + 2 PMe₃ → [vacancy] + LaCl₃(PMe₃)₂.", "r²SCAN+rVV10": 2.69, "HSE06-D3(BJ)": 2.73, "rev-vdW-DF2": 2.44, "RPBE": 0.82, "ωB97M-V": 3.21}], "agreement": {"margin": 0.03, "all methods but RPBE": {"on_each_member's_sign": {"agree": 2, "disagree": 0}, "on_each_pair's_order": {"agree": 1, "disagree": 0}}, "all methods": {"on_each_member's_sign": {"agree": 2, "disagree": 0}, "on_each_pair's_order": {"agree": 1, "disagree": 0}}, "HSE06-D3(BJ) against r²SCAN+rVV10": {"on_each_member's_sign": {"agree": 2, "disagree": 0}, "on_each_pair's_order": {"agree": 1, "disagree": 0}, "mean_difference": 0.075, "mean_absolute_difference_as_percent_of_the_mean_size": 2.4, "mean_absolute_difference_in_changes_between_members_as_percent_of_their_mean_size": 7.3}, "rev-vdW-DF2 against r²SCAN+rVV10": {"on_each_member's_sign": {"agree": 2, "disagree": 0}, "on_each_pair's_order": {"agree": 1, "disagree": 0}, "mean_difference": -0.295, "mean_absolute_difference_as_percent_of_the_mean_size": 9.3, "mean_absolute_difference_in_changes_between_members_as_percent_of_their_mean_size": 9.4}, "ωB97M-V against r²SCAN+rVV10": {"on_each_member's_sign": {"agree": 2, "disagree": 0}, "on_each_pair's_order": {"agree": 1, "disagree": 0}, "mean_difference": 0.53, "mean_absolute_difference_as_percent_of_the_mean_size": 16.7, "mean_absolute_difference_in_changes_between_members_as_percent_of_their_mean_size": 2.1}, "RPBE against r²SCAN+rVV10": {"on_each_member's_sign": {"agree": 2, "disagree": 0}, "on_each_pair's_order": {"agree": 1, "disagree": 0}, "mean_difference": -2.07, "mean_absolute_difference_as_percent_of_the_mean_size": 65.3, "mean_absolute_difference_in_changes_between_members_as_percent_of_their_mean_size": 41.7}}}, {"quantity": "the energy of the whole removal from the bulk crystal, in eV", "methods_and_checks": ["A model of a step in thermal atomic layer etching. Materials and reagents are varied systematically, so this pair needn't be a known or workable etch. Each value is the energy of its equation's right side less the left, so a large positive one is a very unfavourable step. What isn't in square brackets is a gas. Each gas is the one written molecule, though some would condense or form dimers, as those of Al and Ga do strongly. Plane-wave PAW DFT, with no zero-point terms. Learned potentials proposed the structures, r²SCAN+rVV10 converged them, and any other method is a single point on those. RPBE has no dispersion term, so can put a state that dispersion binds, as it does a large adsorbed molecule, far too high. This sort of step hasn't been checked against measurements on surfaces. With two or more ligands on the atom, one search alone can miss a far lower form. "], "members": [{"member": "1", "note": "[La's share of the crystal] + PMe₃ → LaCl₃(PMe₃).", "r²SCAN+rVV10": 2.21, "HSE06-D3(BJ)": 2.31, "rev-vdW-DF2": 1.99, "RPBE": 0.67, "ωB97M-V": 2.55}, {"member": "2", "note": "[La's share of the crystal] + 2 PMe₃ → LaCl₃(PMe₃)₂.", "r²SCAN+rVV10": 1.25, "HSE06-D3(BJ)": 1.28, "rev-vdW-DF2": 1.12, "RPBE": 0.1, "ωB97M-V": 1.57}], "agreement": {"margin": 0.03, "all methods but RPBE": {"on_each_member's_sign": {"agree": 2, "disagree": 0}, "on_each_pair's_order": {"agree": 1, "disagree": 0}}, "all methods": {"on_each_member's_sign": {"agree": 2, "disagree": 0}, "on_each_pair's_order": {"agree": 1, "disagree": 0}}, "HSE06-D3(BJ) against r²SCAN+rVV10": {"on_each_member's_sign": {"agree": 2, "disagree": 0}, "on_each_pair's_order": {"agree": 1, "disagree": 0}, "mean_difference": 0.065, "mean_absolute_difference_as_percent_of_the_mean_size": 3.8, "mean_absolute_difference_in_changes_between_members_as_percent_of_their_mean_size": 7.3}, "rev-vdW-DF2 against r²SCAN+rVV10": {"on_each_member's_sign": {"agree": 2, "disagree": 0}, "on_each_pair's_order": {"agree": 1, "disagree": 0}, "mean_difference": -0.175, "mean_absolute_difference_as_percent_of_the_mean_size": 10.1, "mean_absolute_difference_in_changes_between_members_as_percent_of_their_mean_size": 9.4}, "ωB97M-V against r²SCAN+rVV10": {"on_each_member's_sign": {"agree": 2, "disagree": 0}, "on_each_pair's_order": {"agree": 1, "disagree": 0}, "mean_difference": 0.33, "mean_absolute_difference_as_percent_of_the_mean_size": 19.1, "mean_absolute_difference_in_changes_between_members_as_percent_of_their_mean_size": 2.1}, "RPBE against r²SCAN+rVV10": {"on_each_member's_sign": {"agree": 2, "disagree": 0}, "on_each_pair's_order": {"agree": 1, "disagree": 0}, "mean_difference": -1.34, "mean_absolute_difference_as_percent_of_the_mean_size": 77.7, "mean_absolute_difference_in_changes_between_members_as_percent_of_their_mean_size": 40.6}}}]}